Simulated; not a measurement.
{"series": "Core-level shifts of Bi in hexagonal La₂O₃", "what_changes": "its site, its partner and the charge", "about": "These values are gathered from the members' own records, and the series may have further members that aren't given here. A pair of members is compared in the methods that have both. The methods disagree on it if two put it in opposite orders, each by more than any stated margin, and it's otherwise too close to tell if one is within that margin. Signs are counted likewise. A percentage is null where the mean size is within the margin. Agreement between methods doesn't show that they're right.", "quantities": [{"quantity": "its Bi 4f shift, against the line of Bi_La(0) in the same crystal, in eV", "methods_and_checks": ["Each is a ΔSCF shift in VASP, with a whole core hole, on r²SCAN's structure in a cell of 120 sites, and is positive for a higher binding energy. A small v is a vacancy. This method missed its lab check: r²SCAN's shifts of hosts' atoms were a mean 56% off those measured for the same bonds at surfaces, at interfaces and in films, mostly too large at charged defects and too small at neutral ones, and its shifts of guests were 89% off. That of Si–H in silicon had the wrong sign, and no metal's line was checked. Bi's PAW file holds its 5s and 5p shells frozen. It wasn't tested, but in our tests on gas molecules such files made W's and Pt's 4f shifts 31 and 4% larger than all-electron ΔSCF's in PySCF."], "members": [{"member": "Bi_La(+2)", "note": "The Bi has 6 O at 2.12 to 2.21 Å. The empty site of O is of kind 2 of 2, which has 4 La at 2.37 to 2.45 Å in the perfect crystal. With the hole the lowest empty level lies only 0.17 eV in PBEsol above the highest filled one, at this k-point. So some charge may have fallen towards that hole, or another final state may lie close by, and this shift is less sure.", "r²SCAN": 0.39, "HSE06": 0.45, "PBEsol": 0.37}, {"member": "Bi_La(-2)", "note": "The Bi has 4 O at 2.34 to 2.48 Å. In the search for starts, the same atoms had a lower state as another defect, so this one is metastable.", "r²SCAN": -1.66, "HSE06": -1.79, "PBEsol": -1.51}], "agreement": {"margin": 0.1, "all methods": {"on_each_member's_sign": {"agree": 2, "disagree": 0}, "on_each_pair's_order": {"agree": 1, "disagree": 0}}, "HSE06 against r²SCAN": {"on_each_member's_sign": {"agree": 2, "disagree": 0}, "on_each_pair's_order": {"agree": 1, "disagree": 0}, "mean_difference": -0.035, "mean_absolute_difference_as_percent_of_the_mean_size": 9.3, "mean_absolute_difference_in_changes_between_members_as_percent_of_their_mean_size": 9.3}, "PBEsol against r²SCAN": {"on_each_member's_sign": {"agree": 2, "disagree": 0}, "on_each_pair's_order": {"agree": 1, "disagree": 0}, "mean_difference": 0.065, "mean_absolute_difference_as_percent_of_the_mean_size": 8.3, "mean_absolute_difference_in_changes_between_members_as_percent_of_their_mean_size": 8.3}}}]}